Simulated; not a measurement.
{"material": "amorphous Si₅₁Al₄₄Ti₅ oxide", "family": "silicate, aluminate and oxynitride glasses", "design": {"Al": 44, "Mg": 0, "Sr": 0, "La": 0, "Y": 0, "Sc": 0, "Ta": 0, "Ti": 5, "nitrogen": 0}, "nominal_atomic_percent": {"Si": 18.34, "Al": 15.83, "Ti": 1.8, "O": 64.03}, "method": "One small cell of this glass, which a learned potential quenched from the melt. r²SCAN in the DFT code relaxed the atoms without spin, in a cell whose volume the potential had set, and HSE06 was run on the result. A gap lies between a cell's highest filled and lowest empty levels at Γ, so tail and defect states count. The formation energy is from the elements' crystals and O₂ and N₂ molecules, with no correction. The quench is many orders of magnitude faster than any real melt's, and the glass has no hydrogen or pores, so a deposited film may be denser or lighter. This composition may crystallise or unmix when it is really melted.", "check_against_measurements": "None of these values has been checked against measurements.", "atoms_in_the_cell": {"Al": 12, "O": 50, "Si": 15, "Ti": 1}, "shows_crystalline_order": false, "formation_energy_ev_per_atom": -2.97, "r2scan_gap_ev": 4.026, "hse06_gap_ev": 5.41, "relaxation": {"converged": true, "steps": 8, "energy_change_ev": -0.105, "largest_force_left_ev_per_angstrom": 0.042}, "structure_from_the_learned_potential": {"cubic_cell_side_angstrom": 10.262, "positions_angstrom": {"Al": [[3.17, 8.605, 9.649], [3.958, 6.988, 5.949], [5.062, 7.301, 1.406], [5.725, 8.49, 7.888], [6.865, 4.998, 0.454], [5.571, 2.54, 2.365], [2.707, 0.124, 7.455], [6.701, 9.832, 2.364], [4.599, 2.319, 7.858], [8.33, 6.513, 8.288], [1.394, 1.972, 5.154], [1.998, 2.973, 9.419]], "O": [[7.504, 5.943, 4.059], [0.319, 3.402, 9.169], [3.702, 5.365, 4.813], [10.086, 1.861, 5.811], [4.039, 6.4, 2.408], [7.281, 8.444, 3.593], [5.597, 2.161, 9.284], [6.617, 9.025, 6.447], [1.589, 1.941, 3.429], [9.891, 6.299, 5.071], [3.045, 4.397, 9.379], [9.394, 7.059, 2.633], [3.189, 3.922, 2.68], [2.236, 3.343, 5.795], [8.366, 5.06, 9.522], [6.503, 1.183, 1.48], [3.01, 9.775, 0.675], [1.98, 2.417, 0.794], [6.8, 6.576, 1.575], [6.025, 0.05, 4.22], [0.787, 8.525, 4.155], [1.583, 6.066, 3.307], [5.104, 9.087, 1.976], [7.258, 7.92, 8.961], [4.992, 6.98, 7.411], [7.489, 1.649, 5.71], [7.723, 9.013, 1.216], [8.666, 3.957, 5.173], [3.969, 1.463, 2.213], [2.894, 1.774, 8.252], [1.705, 7.68, 9.647], [4.384, 7.354, 10.048], [5.751, 5.254, 9.432], [1.307, 9.562, 8.047], [4.52, 3.929, 7.102], [2.129, 0.379, 5.673], [5.605, 2.561, 4.082], [8.156, 2.56, 10.129], [2.884, 5.806, 7.016], [2.987, 9.622, 3.409], [7.838, 5.954, 6.738], [4.097, 9.399, 8.25], [9.601, 9.155, 9.7], [6.26, 3.812, 1.504], [2.794, 8.258, 5.796], [9.87, 7.253, 8.084], [7.222, 0.168, 9.381], [5.094, 7.692, 4.757], [8.5, 3.111, 7.624], [4.971, 1.304, 6.44]], "Si": [[2.526, 2.474, 2.265], [3.268, 4.46, 6.197], [2.145, 9.241, 4.734], [9.005, 3.519, 9.089], [0.325, 6.995, 3.787], [3.713, 10.038, 2.057], [8.023, 9.106, 9.912], [6.841, 1.589, 10.104], [6.23, 8.768, 4.926], [7.785, 6.998, 2.881], [3.098, 5.45, 3.24], [8.458, 5.54, 5.331], [5.981, 1.479, 5.192], [8.723, 2.621, 6.089], [0.504, 8.371, 8.814]], "Ti": [[4.178, 5.65, 8.748]]}}, "structure_relaxed_by_dft": {"cubic_cell_side_angstrom": 10.262, "positions_angstrom": {"Al": [[3.191, 8.608, 9.668], [3.95, 6.962, 5.949], [5.069, 7.304, 1.43], [5.714, 8.496, 7.877], [6.839, 4.967, 0.413], [5.552, 2.543, 2.362], [2.68, 0.128, 7.468], [6.707, 9.833, 2.367], [4.601, 2.299, 7.854], [8.347, 6.538, 8.271], [1.382, 1.962, 5.141], [1.99, 2.988, 9.411]], "O": [[7.49, 5.937, 4.073], [0.31, 3.426, 9.142], [3.718, 5.358, 4.805], [10.094, 1.875, 5.86], [4.018, 6.396, 2.396], [7.281, 8.438, 3.588], [5.601, 2.12, 9.286], [6.608, 9.034, 6.443], [1.547, 1.922, 3.408], [9.873, 6.317, 5.073], [3.076, 4.387, 9.363], [9.391, 7.044, 2.63], [3.142, 3.921, 2.674], [2.256, 3.324, 5.745], [8.368, 5.096, 9.527], [6.523, 1.2, 1.496], [2.968, 9.749, 0.703], [1.961, 2.415, 0.786], [6.798, 6.57, 1.584], [6.054, 0.05, 4.217], [0.777, 8.529, 4.145], [1.586, 6.072, 3.341], [5.101, 9.105, 1.974], [7.285, 7.968, 8.941], [4.96, 7.001, 7.422], [7.497, 1.663, 5.72], [7.718, 9.032, 1.206], [8.683, 3.962, 5.185], [3.946, 1.468, 2.208], [2.886, 1.782, 8.243], [1.772, 7.625, 9.57], [4.422, 7.376, 10.067], [5.747, 5.239, 9.381], [1.289, 9.569, 8.057], [4.537, 3.89, 7.078], [2.114, 0.364, 5.673], [5.623, 2.558, 4.077], [8.128, 2.641, 10.16], [2.908, 5.765, 7.02], [3.009, 9.599, 3.436], [7.82, 5.963, 6.741], [4.092, 9.419, 8.27], [9.657, 9.076, 9.761], [6.179, 3.855, 1.509], [2.769, 8.223, 5.801], [9.899, 7.235, 8.057], [7.345, 0.226, 9.384], [5.085, 7.695, 4.758], [8.457, 3.134, 7.637], [4.973, 1.288, 6.428]], "Si": [[2.49, 2.478, 2.259], [3.284, 4.427, 6.184], [2.137, 9.218, 4.75], [8.998, 3.55, 9.094], [0.32, 6.997, 3.795], [3.692, 10.039, 2.065], [8.072, 9.128, 9.906], [6.866, 1.605, 10.108], [6.221, 8.761, 4.922], [7.787, 6.978, 2.889], [3.094, 5.444, 3.248], [8.457, 5.544, 5.342], [5.993, 1.479, 5.194], [8.728, 2.638, 6.111], [0.538, 8.336, 8.806]], "Ti": [[4.156, 5.671, 8.753]]}}, "run_times": ["a learned potential's quench at 7 K/ps in LAMMPS, 4 melts to a run, 4 runs (398 to 403 atoms): 3,214 to 5,199 s each on 4 vCPUs (AMD EPYC).", "a learned potential's quench of 6 small cells in LAMMPS (78 atoms): 194 s on 4 vCPUs (AMD EPYC).", "r²SCAN relaxation, 6 runs (78 to 83 atoms): 30 to 86 s each on 16 vCPUs (Intel Xeon).", "r²SCAN single point, 6 runs (78 to 83 atoms): 7 to 13 s each on 16 vCPUs (Intel Xeon).", "HSE06 single point, 6 runs (78 to 83 atoms): 20 to 48 s each on 16 vCPUs (Intel Xeon)."]}